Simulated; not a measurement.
{"solid": "RuC", "about": "A crystal that was tested as a rival to conductors in their atomic layer deposition. It may be unstable, or no solid at these temperatures. It was relaxed from a database's structure, with no shaking. No other forms were searched, so this needn't be the lowest or the usual one.", "method": "Plane-wave PAW DFT, with no Hubbard U or spin–orbit coupling. rev-vdW-DF2 made the structures, and the other functionals are single points on those. Each energy had a search for lower electronic states, and is extrapolated to no smearing. optB88-vdW is close kin to rev-vdW-DF2, so their agreement shows little, and RPBE has no dispersion, which leaves layered and molecular crystals strained or unbound. Every functional's thermal terms come from rev-vdW-DF2's harmonic phonons (by phonopy), at a fixed volume, with no electronic, magnetic or configurational entropy. Melting, sublimation and other changes of phase are ignored.", "lab_check": "This sort of solid hasn't been checked against measurements here.", "formation_in_eV_an_atom": {"from": "solid Ru and graphite", "static_energy": {"rev-vdW-DF2": 0.582, "r²SCAN+rVV10": 0.597, "optB88-vdW": 0.619, "RPBE": 0.64}, "agreement_on_that": "The methods agree on the sign, and range over 0.06 eV an atom, or 10% of their mean.", "enthalpy_at_298_K": {"rev-vdW-DF2": 0.546, "r²SCAN+rVV10": 0.561, "optB88-vdW": 0.583, "RPBE": 0.604}, "free_energy_at_200_°C": {"rev-vdW-DF2": 0.522, "r²SCAN+rVV10": 0.537, "optB88-vdW": 0.559, "RPBE": 0.581}, "free_energy_at_300_°C": {"rev-vdW-DF2": 0.516, "r²SCAN+rVV10": 0.531, "optB88-vdW": 0.552, "RPBE": 0.574}, "free_energy_at_400_°C": {"rev-vdW-DF2": 0.508, "r²SCAN+rVV10": 0.523, "optB88-vdW": 0.545, "RPBE": 0.567}}, "in_rev-vdW-DF2": {"space_group": "P-6m2 (187)", "volume_in_Å³_an_atom": 9.84, "shortest_distances_in_Å": {"C–C": 2.674, "C–Ru": 2.149, "Ru–Ru": 2.674}, "structure": {"cell": {"a_Å": 2.915, "b_Å": 2.915, "c_Å": 2.674, "alpha": 90.0, "beta": 90.0, "gamma": 120.0}, "fractional_positions": "Ru 0.0000 0.0000 0.0000; C 0.6667 0.3333 0.5000"}, "phonons": {"atoms_in_the_supercell": 42, "highest_in_cm⁻¹_with_no_LO–TO_splitting": 667, "zero_point_energy_in_eV_an_atom": 0.061, "entropy_at_298_K_in_J/K_a_mole_of_formula_units": 42.6}}, "doubts": ["Some of these results are doubtful; see the notes after them."], "notes_on_the_results": {"doubts": ["1.4% of its modes are imaginary, down to 71i cm⁻¹, so either this structure would distort or the supercell or its k-mesh is too small. They count as 50 cm⁻¹, which makes its entropy doubtful."]}, "run_times": ["rev-vdW-DF2 relaxation of a crystal (2 atoms): 7 s on 16 vCPUs (AMD EPYC).", "rev-vdW-DF2 single point, with a search for lower electronic states (2 atoms): 7 s on 16 vCPUs (AMD EPYC).", "r²SCAN+rVV10 single point, with a search for lower electronic states (2 atoms): 12 s on 16 vCPUs (AMD EPYC).", "optB88-vdW single point, with a search for lower electronic states (2 atoms): 7 s on 16 vCPUs (AMD EPYC).", "RPBE single point, with a search for lower electronic states (2 atoms): 7 s on 16 vCPUs (AMD EPYC).", "rev-vdW-DF2 forces for phonopy's finite displacements, in the DFT code (42 atoms): 53 s on 16 vCPUs (AMD EPYC)."]}